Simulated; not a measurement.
{"subject": "Diffusion of W along the (10-11)[1-210] symmetric tilt boundary of Ru (hcp)", "series": ["Solutes and the host's own atoms diffusing along the (10-11)[1-210] symmetric tilt boundary of Ru (hcp), in which the moving element changes", "Diffusion of W along grain boundaries of Ru (hcp), in which the boundary changes", "Diffusion of W along the (10-11)[1-210] symmetric tilt boundary of metals, in which the host changes"], "method": "Plane-wave PAW r²SCAN, at a cutoff of 450 eV, with no spin–orbit coupling, zero-point energy, tunnelling or entropy. The periodic cell has 140 sites and one defect, 8.3 Å from its images. Its size is fixed, as are the atoms at its second boundary, 14.4 Å away. The perfect crystal's cell has 96 sites, and meshes that are about as dense. A learned potential proposed the defect's forms and the hops between them, some of several atoms at once, within about 4.5 Å of the boundary. An optimiser of ours then relaxed on r²SCAN's forces the forms that might be lowest, and the forms and saddles of the lowest routes, aiming at 0.03 eV/Å, on 6 k-points and with a Gaussian smearing of 0.25 eV. Those runs had no spin. It passed by those of the host's hops that the potential, corrected by the case's DFT results, put about 0.3 eV or more under their route's top. Hops in which atoms pass from site to site in a ring round the cell were left out. Each relaxed hop was traced from end to end, in steps that move no atom by more than about 1 Å, so a short one may have no points but its ends and its top. No frequencies were calculated. Each energy is a single point on 29 k-points, with a search for lower electronic states, extrapolated from a smearing of 0.15 eV. There the program solves a few k-points and interpolates to the rest, and the search's trials take a coarser mesh. The other methods are such single points on r²SCAN's deciding structures, on 29 k-points, scaled to their own volume of Ru: PBEsol (360 eV, lengths × 0.9954) and RPBE (360 eV, lengths × 1.0116). Lengths, charges and moments are r²SCAN's. A route is a chain of hops that carries W on without end, at least partly along the named direction, and its migration barrier is its highest point over that defect's lowest form. A guest and its vacancy or extra atom travel together, within about half the cell's width, so routes on which they part are left out. Each activation energy counts from the lowest state in its own cell, so where the boundary binds the mover it can have a higher one than the crystal and still carry more. An activation energy adds the cost of forming that defect from the lowest state of W in the same cell, with the host's atoms taken from or given to the perfect crystal.", "known_errors": "In random cases without a gap, a second search, twice as hard and on another potential, changed the easiest direction's value by 0.03 eV on average (2% of the mean value), and by over 0.1 eV in 4 of 32, and the other direction's by 0.02 eV on average (1% of the mean value), and by over 0.1 eV in 3 of 32. In tests, mostly of metals' grain boundaries, a new search in a cell of about twice the area changed the easiest direction's value by 0.15 eV on average (8% of the mean value), and by over 0.1 eV in 7 of 12, and the other direction's by 0.13 eV on average (6% of the mean value), and by over 0.1 eV in 3 of 11. One ordered boundary or interface at 0 K isn't a real one, which is more disordered and has many routes.", "lab_check": "This sort missed its lab check, of activation energies in metals. Differences between guests in one metal were off by 0.41 eV, or 148% of their measured size. Differences between metals' self-diffusion were off by 0.50 eV, or 54% of their measured size. Most guests' measurements are of the triple product, which includes segregation, and were compared with the route's top over the guest in the perfect crystal. The median of three of our higher-energy boundaries stood for a polycrystal. Each was taken in its easiest direction, though a real polycrystal needs the harder ones too.", "clean_boundary": {"method": "r²SCAN", "crystal": "hcp", "disorientation_deg": 57.59, "energy_J_m2": 0.591, "excess_volume_A": 0.06, "work_of_separation_J_m2": 5.73, "roomiest_hole_radius_A": 1.89, "roomiest_hole_radius_in_the_bulk_A": 1.89, "repeat_in_coincidence_cells": 1, "found_by": "A search of 1,969 trials on interatomic potentials, ranked by the learned PET-MAD, varied the grains' slide, the boundary's number of atoms and its repeat, at the crystal's composition. r²SCAN relaxed the lowest candidates, and this is the lowest of those that ended soundly, or the simplest that ties with it."}, "in_the_perfect_crystal": [{"defect": "W on a site", "searched": {"PET-MAD": {"starts": 5, "forms": 1}, "r²SCAN": {"forms": 1}}, "forms": [{"form": "A", "W": {"neighbours_A": {"Ru": [2.65, 2.65, 2.65, 2.65, 2.65, 2.65, 2.72, 2.72, 2.72, 2.72, 2.72, 2.72]}, "next_atom_beyond_those_A": 3.78, "Voronoi_volume_A3": 13.7, "from_the_nearest_Ru_site_A": 0.0, "Bader_charge_e": 0.91}, "over_the_lowest_form_eV": {"r²SCAN": 0.0}}], "lowest_form_over_the_lowest_state_of_W_here_eV": {"r²SCAN": 0.0, "PBEsol": 0.0, "RPBE": 0.0}}, {"defect": "W in place of Ru, with one Ru vacancy", "searched": {"PET-MAD": {"starts": 40, "forms": 15, "paths": 51}, "r²SCAN": {"forms": 11, "paths": 4, "further_tops_looked_at": 9}}, "forms": [{"form": "A", "W": {"neighbours_A": {"Ru": [2.65, 2.65, 2.65, 2.65, 2.65, 2.65, 2.72, 2.72, 2.72, 2.72, 2.73, 2.74]}, "next_atom_beyond_those_A": 3.77, "Voronoi_volume_A3": 13.7, "from_the_nearest_Ru_site_A": 0.0, "Bader_charge_e": 0.93}, "emptiest_Ru_site_before_it_was_emptied": {"neighbours_A": {"Ru": [2.64, 2.64, 2.64, 2.64, 2.64, 2.64, 2.7, 2.7, 2.7, 2.7, 2.7, 2.7]}, "next_atom_beyond_those_A": 3.78, "Voronoi_volume_A3": 13.5}, "nearest_atom_to_that_site_now_A": 2.61, "W_to_that_A": 5.41, "over_the_lowest_form_eV": {"r²SCAN": 0.0}}, {"form": "B", "W": {"neighbours_A": {"Ru": [2.63, 2.63, 2.64, 2.64, 2.68, 2.68, 2.68, 2.72, 2.72, 2.77, 2.77]}, "next_atom_beyond_those_A": 3.72, "Voronoi_volume_A3": 14.9, "from_the_nearest_Ru_site_A": 0.08, "Bader_charge_e": 0.89}, "emptiest_Ru_site_before_it_was_emptied": {"neighbours_A": {"Ru": [2.64, 2.64, 2.64, 2.64, 2.64, 2.64, 2.7, 2.7, 2.7, 2.7, 2.7, 2.7]}, "next_atom_beyond_those_A": 3.78, "Voronoi_volume_A3": 13.5}, "nearest_atom_to_that_site_now_A": 2.57, "W_to_that_A": 2.57, "over_the_lowest_form_eV": {"r²SCAN": 0.04}}, {"form": "C", "W": {"neighbours_A": {"Ru": [2.65, 2.65, 2.65, 2.65, 2.65, 2.66, 2.71, 2.72, 2.72, 2.72, 2.72, 2.76]}, "next_atom_beyond_those_A": 3.77, "Voronoi_volume_A3": 13.7, "from_the_nearest_Ru_site_A": 0.0, "Bader_charge_e": 0.91}, "emptiest_Ru_site_before_it_was_emptied": {"neighbours_A": {"Ru": [2.64, 2.64, 2.64, 2.64, 2.64, 2.64, 2.7, 2.7, 2.7, 2.7, 2.7, 2.7]}, "next_atom_beyond_those_A": 3.78, "Voronoi_volume_A3": 13.5}, "nearest_atom_to_that_site_now_A": 2.6, "W_to_that_A": 4.65, "over_the_lowest_form_eV": {"r²SCAN": 0.07}}, {"form": "D", "W": {"neighbours_A": {"Ru": [2.65, 2.65, 2.65, 2.65, 2.66, 2.66, 2.72, 2.72, 2.72, 2.72, 2.73, 2.73]}, "next_atom_beyond_those_A": 3.78, "Voronoi_volume_A3": 13.7, "from_the_nearest_Ru_site_A": 0.0, "Bader_charge_e": 0.91}, "emptiest_Ru_site_before_it_was_emptied": {"neighbours_A": {"Ru": [2.64, 2.64, 2.64, 2.64, 2.64, 2.64, 2.7, 2.7, 2.7, 2.7, 2.7, 2.7]}, "next_atom_beyond_those_A": 3.78, "Voronoi_volume_A3": 13.5}, "nearest_atom_to_that_site_now_A": 2.61, "W_to_that_A": 6.02, "over_the_lowest_form_eV": {"r²SCAN": 0.08}}], "lowest_form_over_the_lowest_state_of_W_here_eV": {"r²SCAN": 2.81, "PBEsol": 3.04, "RPBE": 2.64}, "main_hops": [{"hop": 1, "between_forms": ["B", "B"], "atoms_that_move_A": [["W", 2.49]], "W_at_the_top": {"neighbours_A": {"Ru": [2.45, 2.45, 2.45, 2.46]}, "next_atom_beyond_those_A": 2.98, "Voronoi_volume_A3": 17.3, "Bader_charge_e": 0.87}, "top_over_its_two_ends_eV": {"r²SCAN": [1.81, 1.81]}, "top_over_the_lowest_form_eV": {"r²SCAN": 1.85}}, {"hop": 2, "between_forms": ["C", "B"], "atoms_that_move_A": [["Ru", 2.67]], "Ru_at_the_top": {"neighbours_A": {"Ru": [2.4, 2.44, 2.44, 2.54, 2.79, 2.8, 2.83, 2.84]}, "next_atom_beyond_those_A": 3.45, "Voronoi_volume_A3": 16.7, "Bader_charge_e": 0.08}, "top_over_its_two_ends_eV": {"r²SCAN": [2.29, 2.33]}, "top_over_the_lowest_form_eV": {"r²SCAN": 2.37}}, {"hop": 3, "between_forms": ["D", "A"], "atoms_that_move_A": [["Ru", 2.57]], "Ru_at_the_top": {"neighbours_A": {"Ru": [2.45, 2.45, 2.45, 2.45]}, "next_atom_beyond_those_A": 2.94, "Voronoi_volume_A3": 17.2, "Bader_charge_e": 0.08}, "top_over_its_two_ends_eV": {"r²SCAN": [2.3, 2.38]}, "top_over_the_lowest_form_eV": {"r²SCAN": 2.38}}, {"hop": 4, "between_forms": ["D", "C"], "atoms_that_move_A": [["Ru", 2.69]], "Ru_at_the_top": {"neighbours_A": {"Ru": [2.39, 2.44, 2.44, 2.55, 2.8, 2.81, 2.81, 2.82]}, "next_atom_beyond_those_A": 3.47, "Voronoi_volume_A3": 16.7, "Bader_charge_e": 0.09}, "top_over_its_two_ends_eV": {"r²SCAN": [2.38, 2.38]}, "top_over_the_lowest_form_eV": {"r²SCAN": 2.46}}], "lowest_route_in_any_direction": {"hops_in_a_repeat": 14, "repeat_A": 4.26, "highest_hop": 4, "migration_barrier_eV": {"r²SCAN": 2.46, "PBEsol": 2.52, "RPBE": 2.26}}}, {"defect": "W as an interstitial, or on a site beside an interstitial Ru atom", "not_calculated": "The learned potential put this defect's forms, and any routes that it found, over 1 eV above another's."}], "at_the_boundary": [{"defect": "W on a site", "searched": {"PET-MAD": {"starts": 22, "forms": 6}, "r²SCAN": {"forms": 5}}, "forms": [{"form": "A", "W": {"height_A": 0.0, "neighbours_A": {"Ru": [2.62, 2.63, 2.63, 2.71, 2.71, 2.74, 2.74, 2.74, 2.74, 2.89, 2.89, 2.89, 2.89]}, "next_atom_beyond_those_A": 3.76, "Voronoi_volume_A3": 14.3, "from_the_nearest_Ru_site_A": 0.02, "Bader_charge_e": 0.89}, "over_the_lowest_form_eV": {"r²SCAN": 0.0}}], "lowest_form_over_the_lowest_state_of_W_here_eV": {"r²SCAN": 0.0, "PBEsol": 0.0, "RPBE": 0.0}}, {"defect": "W in place of Ru, with one Ru vacancy", "searched": {"PET-MAD": {"starts": 134, "forms": 110, "paths": 305}, "r²SCAN": {"forms": 17, "paths": 9, "further_tops_looked_at": 3}}, "forms": [{"form": "A", "W": {"height_A": 0.0, "neighbours_A": {"Ru": [2.65, 2.66, 2.71, 2.71, 2.71, 2.71, 2.71, 2.71, 2.9, 2.9, 2.9, 2.9]}, "next_atom_beyond_those_A": 3.72, "Voronoi_volume_A3": 15.4, "from_the_nearest_Ru_site_A": 0.02, "Bader_charge_e": 0.88}, "emptiest_Ru_site_before_it_was_emptied": {"height_A": 0.0, "neighbours_A": {"Ru": [2.53, 2.53, 2.61, 2.61, 2.61, 2.61, 2.62, 2.62, 2.62, 2.7, 2.7]}, "next_atom_beyond_those_A": 3.7, "Voronoi_volume_A3": 13.0}, "nearest_atom_to_that_site_now_A": 2.42, "W_to_that_A": 2.61, "over_the_lowest_form_eV": {"r²SCAN": 0.0}}, {"form": "B", "W": {"height_A": 0.0, "neighbours_A": {"Ru": [2.58, 2.6, 2.67, 2.74, 2.74, 2.76, 2.76, 2.78, 2.78, 2.78, 2.89, 2.89]}, "next_atom_beyond_those_A": 3.77, "Voronoi_volume_A3": 15.0, "from_the_nearest_Ru_site_A": 0.08, "Bader_charge_e": 0.87}, "emptiest_Ru_site_before_it_was_emptied": {"height_A": 0.0, "neighbours_A": {"Ru": [2.53, 2.53, 2.61, 2.61, 2.61, 2.61, 2.62, 2.62, 2.62, 2.7, 2.7]}, "next_atom_beyond_those_A": 3.7, "Voronoi_volume_A3": 13.0}, "nearest_atom_to_that_site_now_A": 2.43, "W_to_that_A": 2.54, "over_the_lowest_form_eV": {"r²SCAN": 0.02}}, {"form": "C", "W": {"height_A": 1.84, "neighbours_A": {"Ru": [2.61, 2.62, 2.65, 2.66, 2.69, 2.69, 2.72, 2.72, 2.74, 2.76, 2.76]}, "next_atom_beyond_those_A": 3.71, "Voronoi_volume_A3": 14.8, "from_the_nearest_Ru_site_A": 0.07, "Bader_charge_e": 0.88}, "emptiest_Ru_site_before_it_was_emptied": {"height_A": 0.0, "neighbours_A": {"Ru": [2.53, 2.53, 2.61, 2.61, 2.61, 2.61, 2.62, 2.62, 2.62, 2.7, 2.7]}, "next_atom_beyond_those_A": 3.7, "Voronoi_volume_A3": 13.0}, "nearest_atom_to_that_site_now_A": 2.42, "W_to_that_A": 2.55, "over_the_lowest_form_eV": {"r²SCAN": 0.16}}, {"form": "D", "W": {"height_A": 0.0, "neighbours_A": {"Ru": [2.52, 2.52, 2.59, 2.59, 2.59, 2.64, 2.68, 2.69, 2.69, 2.8]}, "next_atom_beyond_those_A": 3.52, "Voronoi_volume_A3": 14.4, "from_the_nearest_Ru_site_A": 0.12, "Bader_charge_e": 0.88}, "emptiest_Ru_site_before_it_was_emptied": {"height_A": 0.0, "neighbours_A": {"Ru": [2.53, 2.53, 2.61, 2.61, 2.61, 2.61, 2.62, 2.62, 2.62, 2.7, 2.7]}, "next_atom_beyond_those_A": 3.7, "Voronoi_volume_A3": 13.0}, "nearest_atom_to_that_site_now_A": 2.4, "W_to_that_A": 2.59, "over_the_lowest_form_eV": {"r²SCAN": 0.28}}, {"form": "E", "W": {"height_A": 2.28, "neighbours_A": {"Ru": [2.51, 2.6, 2.62, 2.64, 2.67, 2.72, 2.73, 2.75, 2.76, 2.92, 2.94]}, "next_atom_beyond_those_A": 3.56, "Voronoi_volume_A3": 15.2, "from_the_nearest_Ru_site_A": 0.06, "Bader_charge_e": 0.9}, "emptiest_Ru_site_before_it_was_emptied": {"height_A": 2.28, "neighbours_A": {"Ru": [2.53, 2.61, 2.63, 2.63, 2.68, 2.68, 2.68, 2.68, 2.7, 2.7, 2.89, 2.89]}, "next_atom_beyond_those_A": 3.7, "Voronoi_volume_A3": 13.7}, "nearest_atom_to_that_site_now_A": 2.39, "W_to_that_A": 2.65, "over_the_lowest_form_eV": {"r²SCAN": 0.57}}, {"form": "F", "W": {"height_A": 0.09, "neighbours_A": {"Ru": [2.5, 2.58, 2.59, 2.6, 2.62, 2.62, 2.65, 2.69, 2.7, 2.77]}, "next_atom_beyond_those_A": 3.58, "Voronoi_volume_A3": 14.6, "from_the_nearest_Ru_site_A": 0.14, "Bader_charge_e": 0.88}, "emptiest_Ru_site_before_it_was_emptied": {"height_A": 1.88, "neighbours_A": {"Ru": [2.61, 2.61, 2.61, 2.67, 2.68, 2.68, 2.7, 2.7, 2.72, 2.72, 2.72, 2.72]}, "next_atom_beyond_those_A": 3.76, "Voronoi_volume_A3": 13.6}, "nearest_atom_to_that_site_now_A": 2.47, "W_to_that_A": 2.47, "over_the_lowest_form_eV": {"r²SCAN": 0.86}}], "lowest_form_over_the_lowest_state_of_W_here_eV": {"r²SCAN": 2.0, "PBEsol": 2.16, "RPBE": 1.9}, "main_hops": [{"hop": 1, "between_forms": ["one that isn't listed", "E"], "atoms_that_move_A": [["Ru", 2.27]], "Ru_at_the_top": {"height_A": 1.0, "neighbours_A": {"Ru": [2.51, 2.52, 2.53, 2.54]}, "next_atom_beyond_those_A": 2.86, "Voronoi_volume_A3": 16.9, "Bader_charge_e": -0.0, "moment_muB": 0.51}, "top_over_the_lowest_form_eV": {"r²SCAN": 1.93}}, {"hop": 2, "between_forms": ["E", "E"], "atoms_that_move_A": [["W", 2.6]], "W_at_the_top": {"height_A": 2.08, "neighbours_A": {"Ru": [2.47, 2.54, 2.55, 2.57, 2.64, 2.64, 2.73, 2.74]}, "next_atom_beyond_those_A": 3.52, "Voronoi_volume_A3": 16.7, "Bader_charge_e": 0.9}, "top_over_its_two_ends_eV": {"r²SCAN": [1.43, 1.43]}, "top_over_the_lowest_form_eV": {"r²SCAN": 2.01}}, {"hop": 3, "between_forms": ["F", "C"], "atoms_that_move_A": [["W", 2.41]], "W_at_the_top": {"height_A": 0.82, "neighbours_A": {"Ru": [2.39, 2.47, 2.47, 2.47, 2.81, 2.91, 2.96, 2.96]}, "next_atom_beyond_those_A": 3.42, "Voronoi_volume_A3": 16.8, "Bader_charge_e": 0.87}, "top_over_its_two_ends_eV": {"r²SCAN": [1.37, 2.07]}, "top_over_the_lowest_form_eV": {"r²SCAN": 2.23}}, {"hop": 4, "between_forms": ["one that isn't listed", "C"], "atoms_that_move_A": [["Ru", 2.49]], "Ru_at_the_top": {"height_A": 0.81, "neighbours_A": {"Ru": [2.37, 2.45, 2.46, 2.51, 2.77, 2.84, 2.91, 2.94]}, "next_atom_beyond_those_A": 3.41, "Voronoi_volume_A3": 16.7, "Bader_charge_e": 0.06}, "top_over_the_lowest_form_eV": {"r²SCAN": 2.5}}, {"hop": 5, "between_forms": ["one that isn't listed", "one that isn't listed"], "atoms_that_move_A": [["Ru", 2.49]], "Ru_at_the_top": {"height_A": 0.77, "neighbours_A": {"Ru": [2.37, 2.45, 2.47, 2.51, 2.75, 2.86, 2.9, 2.91]}, "next_atom_beyond_those_A": 3.43, "Voronoi_volume_A3": 16.6, "Bader_charge_e": 0.07}, "top_over_the_lowest_form_eV": {"r²SCAN": 2.53}}, {"hop": 6, "between_forms": ["D", "F"], "atoms_that_move_A": [["Ru", 2.54]], "Ru_at_the_top": {"height_A": 0.81, "neighbours_A": {"W": [2.38], "Ru": [2.46, 2.47, 2.54, 2.8, 2.87, 2.92, 2.94]}, "next_atom_beyond_those_A": 3.41, "Voronoi_volume_A3": 16.8, "Bader_charge_e": -0.06}, "top_over_its_two_ends_eV": {"r²SCAN": [2.31, 1.73]}, "top_over_the_lowest_form_eV": {"r²SCAN": 2.59}}], "lowest_route_along_[1-210]": {"hops_in_a_repeat": 5, "repeat_A": {"[1-210]": 2.7, "[10-1-2]": 0.0}, "highest_hop": 2, "migration_barrier_eV": {"r²SCAN": 2.01, "PBEsol": 2.08, "RPBE": 1.85}}, "lowest_route_along_[10-1-2]": {"hops_in_a_repeat": 16, "repeat_A": {"[1-210]": 1.35, "[10-1-2]": 4.86}, "highest_hop": 6, "migration_barrier_eV": {"r²SCAN": 2.59, "PBEsol": 2.74, "RPBE": 2.38}}}, {"defect": "W as an interstitial, or on a site beside an interstitial Ru atom", "not_calculated": "The learned potential put this defect's forms, and any routes that it found, over 1 eV above another's."}], "result": {"in the perfect crystal": {"carried_in_r²SCAN_by": "W in place of Ru, with one Ru vacancy", "activation_energy_eV": {"r²SCAN": 5.27, "PBEsol": 5.56, "RPBE": 4.9}}, "along [1-210]": {"carried_in_r²SCAN_by": "W in place of Ru, with one Ru vacancy", "activation_energy_eV": {"r²SCAN": 4.0, "PBEsol": 4.24, "RPBE": 3.76}}, "along [10-1-2]": {"carried_in_r²SCAN_by": "W in place of Ru, with one Ru vacancy", "activation_energy_eV": {"r²SCAN": 4.59, "PBEsol": 4.9, "RPBE": 4.28}}, "segregation_energy_eV_negative_if_bound": {"r²SCAN": -0.21, "PBEsol": -0.24, "RPBE": -0.19}, "easiest_top_over_the_lowest_state_in_the_perfect_crystal_eV": {"r²SCAN": 3.79, "PBEsol": 4.0, "RPBE": 3.56}, "easiest_direction_less_the_perfect_crystal_eV": {"r²SCAN": -1.27, "PBEsol": -1.31, "RPBE": -1.15}, "agreement": "The methods agree on the sign. In r²SCAN, PBEsol and RPBE the activation energy is lower along the boundary. They span 0.16 eV, or 12% of the largest.", "with_the_segregation_energy_counted": {"about": "That difference plus the segregation energy is the change in the activation energy of the flux of W, while it's dilute and in equilibrium with the perfect crystal. A strongly bound one soon fills its sites, and then gains less.", "easiest_direction_less_the_perfect_crystal_eV": {"r²SCAN": -1.48, "PBEsol": -1.55, "RPBE": -1.34}, "agreement": "The methods agree on the sign. In r²SCAN, PBEsol and RPBE that flux has a lower activation energy along the boundary. They span 0.21 eV, or 14% of the largest."}, "log10_rates": {"about": "The common logarithm of (kT/h) exp(−E/kT), per second, with that activation energy as E. The prefactor is assumed, and entropies and correlation are left out, so it may be off by a few powers of ten.", "at_100_C": {"easiest direction": {"r²SCAN": -41.1, "PBEsol": -44.4, "RPBE": -37.9, "spread": 6.5}, "perfect crystal": {"r²SCAN": -58.3, "PBEsol": -62.2, "RPBE": -53.3, "spread": 8.9}}, "at_400_C": {"easiest direction": {"r²SCAN": -16.8, "PBEsol": -18.6, "RPBE": -15.0, "spread": 3.6}, "perfect crystal": {"r²SCAN": -26.3, "PBEsol": -28.5, "RPBE": -23.5, "spread": 5.0}}}}, "structures": {"of": "W in place of Ru, with one Ru vacancy, at the boundary, relaxed in r²SCAN", "cell_A": [[6.7603, -4.8633, 0.0], [6.7603, 4.8633, 0.0], [0.0, 0.0, 28.8611]], "boundary_at_z_A": 14.43, "symbols": "Ru Ru Ru Ru Ru Ru Ru Ru Ru Ru Ru Ru Ru Ru Ru Ru Ru Ru Ru Ru Ru Ru Ru Ru Ru Ru Ru Ru Ru Ru Ru Ru Ru Ru Ru Ru Ru Ru Ru Ru Ru Ru Ru Ru Ru Ru Ru Ru Ru Ru Ru Ru Ru Ru Ru Ru Ru Ru Ru Ru Ru Ru Ru Ru Ru Ru Ru Ru Ru Ru Ru Ru Ru Ru Ru Ru Ru Ru Ru Ru Ru Ru Ru Ru Ru Ru Ru Ru Ru Ru Ru Ru Ru Ru Ru Ru Ru Ru Ru Ru Ru Ru Ru Ru Ru Ru Ru Ru Ru Ru Ru Ru Ru Ru Ru Ru Ru Ru Ru Ru Ru Ru Ru Ru Ru Ru Ru Ru Ru Ru Ru Ru Ru Ru Ru Ru Ru Ru W", "lowest_form_A": [[2.03, 2.2, 0.0], [0.68, 4.43, 0.0], [0.68, 0.77, 1.88], [0.68, 0.77, 26.98], [4.73, 2.2, 0.0], [3.38, 4.43, 0.0], [3.38, 0.77, 1.88], [3.38, 0.77, 26.98], [7.44, 2.2, 0.0], [6.08, 4.43, 0.0], [6.08, 0.77, 1.88], [6.08, 0.77, 26.98], [10.14, 2.2, 0.0], [8.79, 4.43, 0.0], [8.79, 0.77, 1.88], [8.79, 0.77, 26.98], [12.84, 2.2, 0.0], [11.49, 4.43, 0.0], [11.49, 0.77, 1.88], [11.49, 0.77, 26.98], [0.68, 3.34, 2.28], [2.03, 1.86, 3.98], [-0.68, 4.47, 4.3], [0.68, 2.98, 6.02], [2.02, 0.74, 6.37], [-0.68, 4.11, 8.07], [0.67, 1.87, 8.42], [2.03, 0.38, 10.14], [-0.68, 3.0, 10.46], [0.67, 1.5, 12.16], [0.67, 4.09, 12.55], [0.7, 0.41, 14.43], [0.67, 4.09, 16.31], [0.67, 1.5, 16.71], [-0.68, 3.0, 18.4], [2.03, 0.38, 18.72], [0.67, 1.87, 20.44], [-0.68, 4.11, 20.79], [2.03, 0.74, 22.49], [0.68, 2.98, 22.84], [-0.68, 4.47, 24.56], [2.03, 1.85, 24.88], [0.68, 3.34, 26.58], [3.38, 3.34, 2.28], [4.73, 1.86, 3.98], [2.03, 4.47, 4.3], [3.38, 2.98, 6.03], [4.73, 0.74, 6.37], [2.03, 4.11, 8.09], [3.38, 1.87, 8.42], [4.74, 0.38, 10.14], [2.01, 3.01, 10.49], [3.39, 1.5, 12.17], [3.37, 4.1, 12.54], [2.03, 2.68, 14.43], [3.42, 0.42, 14.43], [3.37, 4.1, 16.32], [3.39, 1.5, 16.69], [2.01, 3.01, 18.37], [4.74, 0.38, 18.73], [3.38, 1.87, 20.44], [2.03, 4.11, 20.77], [4.73, 0.74, 22.49], [3.38, 2.98, 22.84], [2.03, 4.47, 24.56], [4.73, 1.86, 24.88], [3.38, 3.34, 26.58], [6.08, 3.35, 2.28], [7.44, 1.86, 3.98], [4.73, 4.47, 4.3], [6.08, 2.98, 6.02], [7.44, 0.74, 6.37], [4.73, 4.11, 8.08], [6.08, 1.86, 8.43], [7.43, 0.38, 10.14], [4.74, 2.98, 10.49], [6.08, 1.5, 12.26], [6.08, 4.08, 12.57], [4.8, 2.63, 14.43], [6.08, 4.08, 16.3], [6.08, 1.5, 16.6], [4.74, 2.98, 18.38], [7.43, 0.38, 18.73], [6.08, 1.86, 20.43], [4.73, 4.11, 20.78], [7.44, 0.74, 22.49], [6.08, 2.99, 22.84], [4.73, 4.47, 24.56], [7.44, 1.86, 24.88], [6.08, 3.34, 26.58], [8.79, 3.34, 2.28], [10.14, 1.85, 3.98], [7.44, 4.47, 4.3], [8.79, 2.98, 6.03], [10.14, 0.74, 6.37], [7.44, 4.11, 8.08], [8.79, 1.87, 8.43], [10.14, 0.38, 10.14], [7.42, 2.98, 10.49], [8.78, 1.5, 12.17], [8.79, 4.1, 12.54], [7.36, 2.63, 14.43], [8.75, 0.42, 14.43], [8.79, 4.1, 16.32], [8.78, 1.5, 16.69], [7.42, 2.98, 18.38], [10.14, 0.38, 18.72], [8.79, 1.87, 20.44], [7.44, 4.11, 20.78], [10.14, 0.74, 22.49], [8.79, 2.98, 22.84], [7.44, 4.47, 24.56], [10.14, 1.85, 24.88], [8.79, 3.34, 26.58], [11.49, 3.34, 2.28], [12.84, 1.86, 3.98], [10.14, 4.47, 4.3], [11.49, 2.98, 6.02], [12.84, 0.74, 6.38], [10.14, 4.11, 8.09], [11.49, 1.87, 8.42], [12.84, 0.38, 10.14], [10.15, 3.01, 10.49], [11.5, 1.5, 12.16], [11.49, 4.09, 12.55], [10.13, 2.68, 14.43], [11.46, 0.41, 14.43], [11.49, 4.09, 16.31], [11.5, 1.5, 16.71], [10.15, 3.01, 18.37], [12.84, 0.38, 18.72], [11.49, 1.87, 20.44], [10.14, 4.11, 20.77], [12.84, 0.74, 22.49], [11.49, 2.98, 22.84], [10.14, 4.47, 24.56], [12.84, 1.86, 24.88], [11.49, 3.34, 26.58], [-0.68, 2.68, 14.43]], "top_of_the_easiest_route_A": [[2.03, 2.2, 0.0], [0.68, 4.43, 0.0], [0.68, 0.77, 1.88], [0.68, 0.77, 26.98], [4.73, 2.2, 0.0], [3.38, 4.43, 0.0], [3.38, 0.77, 1.88], [3.38, 0.77, 26.98], [7.44, 2.2, 0.0], [6.08, 4.43, 0.0], [6.08, 0.77, 1.88], [6.08, 0.77, 26.98], [10.14, 2.2, 0.0], [8.79, 4.43, 0.0], [8.79, 0.77, 1.88], [8.79, 0.77, 26.98], [12.84, 2.2, 0.0], [11.49, 4.43, 0.0], [11.49, 0.77, 1.88], [11.49, 0.77, 26.98], [0.67, 3.34, 2.28], [2.03, 1.85, 3.97], [-0.68, 4.46, 4.3], [0.67, 2.97, 6.02], [2.03, 0.74, 6.36], [-0.69, 4.1, 8.1], [0.67, 1.84, 8.42], [2.03, 0.35, 10.13], [-0.65, 2.94, 10.49], [0.69, 3.99, 12.54], [-0.7, 2.68, 14.51], [0.68, 0.46, 14.31], [0.65, 4.14, 16.35], [0.67, 1.52, 16.69], [-0.68, 3.02, 18.4], [2.02, 0.4, 18.72], [0.68, 1.88, 20.45], [-0.68, 4.13, 20.79], [2.03, 0.76, 22.5], [0.68, 3.0, 22.84], [-0.68, 4.48, 24.56], [2.03, 1.86, 24.89], [0.67, 3.35, 26.58], [3.38, 3.34, 2.28], [4.73, 1.85, 3.97], [2.03, 4.46, 4.3], [3.38, 2.97, 6.02], [4.73, 0.74, 6.36], [2.03, 4.12, 8.0], [3.38, 1.84, 8.42], [4.74, 0.34, 10.13], [2.02, 3.06, 10.35], [3.36, 3.99, 12.54], [2.02, 2.71, 14.64], [3.37, 0.46, 14.31], [3.4, 4.14, 16.35], [3.38, 1.52, 16.69], [2.03, 3.02, 18.41], [4.73, 0.4, 18.73], [3.38, 1.88, 20.45], [2.03, 4.12, 20.8], [4.73, 0.75, 22.5], [3.38, 3.0, 22.84], [2.03, 4.48, 24.56], [4.73, 1.86, 24.88], [3.38, 3.35, 26.58], [6.08, 3.34, 2.28], [7.44, 1.85, 3.98], [4.73, 4.46, 4.3], [6.08, 2.98, 6.02], [7.42, 0.73, 6.36], [4.74, 4.1, 8.1], [6.08, 1.85, 8.42], [7.41, 0.36, 10.13], [4.7, 2.94, 10.49], [6.08, 1.47, 12.15], [6.07, 4.0, 12.56], [4.74, 2.68, 14.51], [6.07, 0.4, 14.41], [6.08, 4.11, 16.32], [6.08, 1.52, 16.71], [4.73, 3.01, 18.4], [7.44, 0.4, 18.74], [6.08, 1.88, 20.45], [4.73, 4.13, 20.79], [7.44, 0.75, 22.5], [6.08, 3.0, 22.84], [4.73, 4.48, 24.56], [7.44, 1.86, 24.89], [6.08, 3.35, 26.58], [8.79, 3.34, 2.28], [10.14, 1.85, 3.98], [7.44, 4.46, 4.3], [8.79, 2.98, 6.01], [10.15, 0.73, 6.36], [7.44, 4.08, 8.07], [8.78, 1.85, 8.41], [10.16, 0.36, 10.13], [7.43, 2.97, 10.47], [8.78, 1.39, 12.13], [8.78, 3.92, 12.59], [7.42, 2.66, 14.44], [8.78, 0.42, 14.44], [8.78, 4.15, 16.28], [8.79, 1.55, 16.71], [7.43, 3.02, 18.4], [10.14, 0.4, 18.74], [8.79, 1.89, 20.45], [7.44, 4.13, 20.79], [10.14, 0.75, 22.5], [8.79, 3.0, 22.85], [7.44, 4.48, 24.56], [10.14, 1.86, 24.89], [8.79, 3.35, 26.58], [11.49, 3.34, 2.28], [12.84, 1.85, 3.97], [10.14, 4.46, 4.3], [11.49, 2.98, 6.02], [12.84, 0.74, 6.36], [10.14, 4.08, 8.07], [11.49, 1.85, 8.42], [12.84, 0.34, 10.13], [10.14, 2.97, 10.47], [11.5, 1.47, 12.15], [11.5, 4.0, 12.56], [10.15, 2.66, 14.44], [11.5, 0.4, 14.41], [11.49, 4.11, 16.32], [11.5, 1.52, 16.71], [10.14, 3.02, 18.4], [12.84, 0.4, 18.73], [11.49, 1.88, 20.45], [10.14, 4.13, 20.79], [12.84, 0.75, 22.5], [11.49, 3.0, 22.84], [10.14, 4.48, 24.56], [12.84, 1.86, 24.89], [11.49, 3.35, 26.58], [2.03, 1.61, 12.35]]}, "run_times": ["search for forms and paths on the learned potential PET-MAD, 15 runs (95 to 140 atoms): 2 to 2,807 s each on 8 vCPUs (AMD EPYC, Intel Xeon).", "search for forms and paths on the learned potential PET-MAD, 2 runs (139 to 141 atoms): 963 to 5,741 s each on 16 vCPUs (AMD EPYC).", "r²SCAN relaxations of forms, paths and saddles in the DFT code, in which at least one calculation stopped for want of memory, 15 runs: 442 to 2,915 s each on 8 vCPUs (AMD EPYC, Intel Xeon).", "r²SCAN relaxations of forms, paths and saddles in the DFT code, 15 runs (139 to 140 atoms): 234 to 1,492 s each on 16 vCPUs (AMD EPYC, Intel Xeon).", "r²SCAN single point, with a search for lower electronic states, in the DFT code, 13 runs (139 to 140 atoms): 45 to 70 s each on one H100.", "PBEsol stresses of the perfect crystal, for its lattice, in the DFT code (2 atoms): 13 s on 16 vCPUs (AMD EPYC).", "PBEsol single point, with a search for lower electronic states, in the DFT code (140 atoms): 21 s on one H100.", "RPBE stresses of the perfect crystal, for its lattice, in the DFT code (2 atoms): 13 s on 16 vCPUs (AMD EPYC).", "RPBE single point, with a search for lower electronic states, in the DFT code (140 atoms): 38 s on one H100.", "r²SCAN relaxations of forms, paths and saddles in the DFT code, 33 runs (95 to 139 atoms): 200 to 5,558 s each on 8 vCPUs (AMD EPYC, Intel Xeon).", "PBEsol single point, with a search for lower electronic states, in the DFT code, 5 runs (139 to 140 atoms): 348 to 665 s each on 16 vCPUs (AMD EPYC, AMD EPYC 9755, Intel Xeon).", "RPBE single point, with a search for lower electronic states, in the DFT code, 5 runs (139 to 140 atoms): 343 to 1,415 s each on 16 vCPUs (AMD EPYC, Intel Xeon, Intel Xeon Platinum 8375C).", "r²SCAN single point, with a search for lower electronic states, in the DFT code (140 atoms): 725 s on 16 vCPUs (AMD EPYC).", "r²SCAN single point, with a search for lower electronic states, in the DFT code, 10 runs (95 to 96 atoms): 676 to 2,113 s each on 8 vCPUs (AMD EPYC, AMD EPYC 9755, Intel Xeon).", "PBEsol single point, with a search for lower electronic states, in the DFT code, 5 runs (95 to 96 atoms): 238 to 906 s each on 8 vCPUs (AMD EPYC, Intel Xeon).", "RPBE single point, with a search for lower electronic states, in the DFT code, 5 runs (95 to 96 atoms): 251 to 493 s each on 8 vCPUs (AMD EPYC)."]}